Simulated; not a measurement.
{"material": "I-42d CuGaSe₂(110) on Cmc2₁ Bi₂GeO₅(110)", "family": "junctions of semiconductors and insulators", "design": {"substrate": "Bi2GeO5", "film": "CuGaSe2", "fit": 1}, "method": "One abrupt interface between two stoichiometric slabs in vacuum, at 0 K, with the film strained to the substrate. Indices are on the axes of each space group's standard setting. Each crystal was relaxed beforehand in r²SCAN+rVV10 in VASP. The learned potential PET-MAD ranked its faces and endings, and with D3 chose the arrangement, and but for magnetic metals and some other magnets set the film's thinning and inner displacements and each slab's far face, which DFT holds as they are. r²SCAN+rVV10 in our DFT code (PAW, 480 eV, dipole correction) relaxed up to 6 Å on each side of the interface, and the same atoms of each slab alone, for up to three pairs of endings. The values are those of the pair with the highest work of separation less the cost of its two cuts, which is the potential's less what the bare slabs gain in DFT. Band edges are those of the unstrained bulk crystals in HSE06, plus any spin–orbit shift, lined up by the atoms' potentials in each slab's middle, and followed to the interface along any field there. The spin–orbit shifts of Bi₂GeO₅ are HSE06's own, on that build. They're how far the whole zone's edges move, against the mean potential, when the coupling is turned on. The spin–orbit shifts of CuGaSe₂ are from r²SCAN in VASP.", "check_against_measurements": {"summary": "The valence offsets were compared with published measurements on 103 pairs, whatever face was measured, and the conduction offsets on 40, many of them derived from measured gaps. They were 0.91 and 0.93 eV off (root mean square). Half of the valence offsets were within 0.38 eV, but 19 missed by over 1 eV, and the worst by 3.9 eV. Sorted afterwards, those with a face that is said to be made neutral by a partly filled plane, or with a warning of a field, did no better than predicting no change, and those with a gap of over 6 eV were about 1.2 eV off. The work and the dipole are unchecked. About a fifth of the library was added after this comparison: most of its magnets, ordered alloys and semimetals, every crystal of over 24 atoms, and those with Pr, Nd or a noble gas.", "properties": {"valence offset": {"bar": "missed, with a mean error in a change of 0.92 eV, against a bar of 0.35 and 1.76 for predicting no change", "least_change_taken_as_resolved": "0.95 eV"}, "conduction offset": {"bar": "missed, with a mean error in a change of 0.70 eV, against a bar of 0.35 and 1.42 for predicting no change", "least_change_taken_as_resolved": "0.95 eV"}}}, "known_limit": "Our DFT code often warns that a k-mesh, which is shifted off Γ, lacks the crystal's symmetry. For 107 bulk crystals with that warning, the HSE06 gaps were within 0.1 eV of VASP's. Its effect on the slabs is untested.", "warnings": ["Nothing tests how far the two crystals would react in time, or whether this interface could be grown. Other faces, endings or oxygen contents can give very different values."], "caution": "Some of these results are doubtful; see the notes after them.", "substrate": {"formula": "Bi2GeO5", "space_group": "Cmc2_1", "lattice_lengths_A": [15.671, 5.484, 5.356], "face": "(110)", "cells_in_the_ending": 1, "outer_planes_before_relaxing": "BiO, O₃ at 1.0 Å, Ge at 1.3 Å, BiO at 1.8 Å", "on_the_relaxed_bare_face": "each element's outermost atom lies at a depth of 0.0 Å for Bi, 0.4 Å for O and 1.7 Å for Ge", "hse06_gap_eV": 3.43, "r2scan_rvv10_gap_without_spin_orbit_coupling_eV": 2.92, "spin_orbit_coupling_included": true, "bare_ionisation_energy_eV": 6.01, "bare_electron_affinity_eV": 2.57}, "film": {"formula": "CuGaSe2", "space_group": "I-42d", "lattice_lengths_A": [5.594, 5.594, 11.04], "face": "(110)", "cells_in_the_ending": 1, "outer_planes_before_relaxing": "CuGaSe₂, CuGaSe₂ at 2.0 Å", "on_the_relaxed_bare_face": "each element's outermost atom lies at a depth of 0.0 Å for Se, 0.9 Å for Ga and 0.9 Å for Cu", "note": "The lattice lengths are the unstrained crystal's, and the bare levels the strained film's.", "hse06_gap_eV": 1.36, "r2scan_rvv10_gap_without_spin_orbit_coupling_eV": 0.59, "spin_orbit_coupling_included": true, "bare_ionisation_energy_eV": 5.58, "bare_electron_affinity_eV": 4.21}, "fit": "2 cells of CuGaSe₂(110) on 2 of Bi₂GeO₅(110), with [1-10] along [1-10], in 88.9 Å² and 224 atoms; the film is strained by +4.9% and −3.0% in the plane and +0.2% along its normal", "values": {"valence_offset_eV": 2.2, "conduction_offset_eV": 0.13, "work_of_separation_J_per_m2": 0.84, "shortest_distance_across_A": 1.86, "interface_dipole_eV": 1.77, "alignment": "between types I and II, as the two conduction edges are nearly level"}, "standard_errors": {}, "definitions": {"valence_offset_eV": "The film's valence edge less the substrate's.", "conduction_offset_eV": "The film's conduction edge less the substrate's.", "work_of_separation_J_per_m2": "The energy to part the interface into two relaxed slabs, with the film still strained.", "shortest_distance_across_A": "The shortest distance between an atom of the substrate and one of the film.", "interface_dipole_eV": "How far joining raises the film's levels against the substrate's, from where a common vacuum level puts them."}, "search": ["the learned potential PET-MAD, with D3's dispersion, relaxed 32 placings, and has a work of separation of 0.87 J/m² for this one", "Bi₂GeO₅ ends, before relaxing and in one cell of its face, in BiO, O₃ at 1.0 Å, Ge at 1.3 Å, BiO at 1.8 Å", "CuGaSe₂ ends, before relaxing and in one cell of its face, in CuGaSe₂, CuGaSe₂ at 2.0 Å"], "other_endings": [], "bonding": "shortest distance across 1.86 Å (Ga–O, the film's atom first); contacts within 1.17 times their covalent radii and 0.7 Å of both atoms' shortest: Ga–O 2.2 per nm² at 1.86 Å, Cu–O 2.2 per nm² at 2.02–2.04 Å, Se–Bi 2.2 per nm² at 2.76 Å", "structure": {"cell_A": [[0.0, 8.301, 0.0], [-10.712, 0.0, 0.0], [0.0, 0.0, 57.6]], "symbols": "Bi O O O O Ge Bi O O Bi Ge O O O O Bi Bi O O O O Ge Bi O O Bi Ge O O O O Bi Bi O O O O Ge Bi O O Bi Ge O O O O Bi Bi O O O O Ge Bi O O Bi Ge O O O O Bi Bi O O O O Ge Bi O O Bi Ge O O O O Bi Bi O O O O Ge Bi O O Bi Ge O O O O Bi Bi O O O O Ge Bi O O Bi Ge O O O O Bi Bi O O O O Ge Bi O O Bi Ge O O O O Bi Se Cu Ga Se Se Cu Ga Se Se Cu Ga Se Se Cu Ga Se Se Cu Ga Se Se Cu Ga Se Se Cu Ga Se Se Cu Ga Se Se Cu Ga Se Se Cu Ga Se Se Cu Ga Se Se Cu Ga Se Se Cu Ga Se Se Cu Ga Se Se Cu Ga Se Se Cu Ga Se Se Cu Ga Se Se Cu Ga Se Se Cu Ga Se Se Cu Ga Se Se Cu Ga Se Se Cu Ga Se Se Cu Ga Se Se Cu Ga Se", "substrate_atoms": 128, "positions_from_the_learned_potential_A": [[-5.74, 4.07, 6.85], [-1.88, 5.55, 7.22], [-1.57, 2.5, 7.43], [-4.65, 3.33, 8.46], [-2.17, 8.28, 8.53], [-2.37, 6.58, 8.54], [-5.62, 1.25, 8.65], [-4.1, 6.26, 8.84], [-1.45, 5.92, 9.93], [-2.88, 3.51, 9.92], [-5.08, 6.04, 10.33], [-4.56, 4.55, 11.03], [-1.21, 1.88, 10.45], [-3.9, 1.79, 10.65], [-4.9, 7.4, 11.38], [-2.69, 0.08, 11.52], [-5.36, 2.53, 12.19], [-2.23, 3.69, 12.23], [-1.22, 0.83, 13.09], [-3.9, 0.8, 13.19], [-2.23, 6.56, 13.23], [-2.51, 4.87, 13.47], [-5.34, 7.51, 13.87], [-4.22, 4.69, 13.97], [-1.55, 4.37, 14.9], [-2.66, 1.54, 15.0], [-5.19, 4.19, 15.4], [-4.9, 2.5, 15.64], [-1.22, 8.26, 15.68], [-3.9, 8.22, 15.78], [-4.9, 5.37, 16.64], [-2.66, 6.51, 16.74], [-5.34, 0.73, 17.31], [-2.23, 1.88, 17.4], [-1.22, 7.32, 18.26], [-3.9, 7.29, 18.36], [-2.23, 4.75, 18.41], [-2.51, 3.06, 18.64], [-5.34, 5.7, 19.05], [-4.22, 2.88, 19.15], [-1.55, 2.55, 20.07], [-2.66, 8.03, 20.17], [-5.19, 2.38, 20.58], [-4.9, 0.69, 20.81], [-1.22, 6.45, 20.86], [-3.9, 6.41, 20.96], [-4.86, 3.54, 21.83], [-2.66, 4.72, 21.82], [-5.33, 7.17, 22.55], [-2.27, 8.13, 22.82], [-1.16, 5.45, 23.31], [-3.81, 5.3, 23.6], [-1.89, 2.71, 23.12], [-2.37, 1.21, 23.83], [-5.53, 3.74, 24.08], [-4.04, 1.43, 24.45], [-1.35, 1.11, 25.31], [-2.79, 6.16, 25.34], [-5.08, 0.49, 25.6], [-5.02, 7.13, 25.22], [-1.64, 4.28, 25.65], [-3.91, 4.98, 26.82], [-4.41, 0.95, 27.12], [-2.83, 3.14, 26.93], [-0.38, 4.07, 6.85], [-7.24, 5.55, 7.22], [-6.92, 2.5, 7.43], [-10.01, 3.33, 8.46], [-7.52, 8.28, 8.53], [-7.72, 6.58, 8.54], [-0.26, 1.25, 8.65], [-9.46, 6.26, 8.84], [-6.8, 5.92, 9.93], [-8.24, 3.51, 9.92], [-10.44, 6.04, 10.33], [-9.92, 4.55, 11.03], [-6.57, 1.88, 10.45], [-9.26, 1.79, 10.65], [-10.26, 7.4, 11.38], [-8.05, 0.08, 11.52], [-0.01, 2.53, 12.19], [-7.58, 3.69, 12.23], [-6.57, 0.83, 13.09], [-9.25, 0.8, 13.19], [-7.58, 6.56, 13.23], [-7.87, 4.87, 13.47], [-10.7, 7.51, 13.87], [-9.58, 4.69, 13.97], [-6.9, 4.37, 14.9], [-8.02, 1.54, 15.0], [-10.55, 4.19, 15.4], [-10.26, 2.5, 15.64], [-6.57, 8.26, 15.68], [-9.25, 8.22, 15.78], [-10.26, 5.37, 16.64], [-8.02, 6.51, 16.74], [-10.7, 0.73, 17.31], [-7.58, 1.88, 17.4], [-6.57, 7.32, 18.26], [-9.25, 7.29, 18.36], [-7.58, 4.75, 18.41], [-7.87, 3.06, 18.64], [-10.7, 5.7, 19.05], [-9.58, 2.88, 19.15], [-6.9, 2.55, 20.07], [-8.02, 8.03, 20.17], [-10.55, 2.38, 20.58], [-10.26, 0.69, 20.81], [-6.57, 6.45, 20.86], [-9.25, 6.41, 20.96], [-10.2, 3.55, 21.81], [-8.0, 4.74, 21.8], [-10.7, 7.16, 22.55], [-7.55, 8.1, 22.88], [-6.54, 5.46, 23.36], [-9.17, 5.37, 23.57], [-7.2, 2.66, 23.05], [-7.73, 1.22, 23.83], [-0.12, 3.74, 24.06], [-9.42, 1.38, 24.31], [-6.73, 1.15, 25.36], [-8.14, 6.11, 25.3], [-10.39, 0.51, 25.59], [-10.27, 7.13, 25.25], [-7.34, 4.1, 25.54], [-9.26, 5.03, 27.1], [-9.77, 1.17, 27.04], [-8.24, 3.06, 27.16], [-9.11, 1.1, 50.42], [-2.82, 3.03, 49.86], [-2.83, 7.44, 49.88], [-3.78, 1.07, 50.75], [-6.31, 7.33, 48.42], [-4.8, 1.04, 48.59], [-10.44, 1.06, 48.43], [-6.3, 3.09, 48.42], [-3.65, 1.09, 46.47], [-2.38, 7.29, 46.47], [-2.35, 3.17, 46.45], [-9.04, 1.08, 46.43], [-6.35, 3.15, 44.48], [-10.41, 1.08, 44.47], [-5.04, 1.08, 44.47], [-6.35, 7.3, 44.46], [-9.02, 1.07, 42.5], [-2.38, 3.15, 42.49], [-2.36, 7.3, 42.49], [-3.67, 1.08, 42.47], [-6.35, 7.3, 40.52], [-5.05, 1.08, 40.5], [-10.4, 1.08, 40.5], [-6.35, 3.15, 40.49], [-3.67, 1.07, 38.53], [-2.38, 7.3, 38.52], [-2.36, 3.15, 38.52], [-9.03, 1.08, 38.51], [-6.35, 3.15, 36.55], [-10.41, 1.08, 36.53], [-5.04, 1.08, 36.54], [-6.35, 7.3, 36.52], [-9.02, 1.07, 34.57], [-2.38, 3.15, 34.56], [-2.36, 7.3, 34.56], [-3.67, 1.08, 34.54], [-6.34, 7.31, 32.59], [-5.03, 1.09, 32.54], [-10.39, 1.07, 32.57], [-6.36, 3.15, 32.57], [-3.6, 1.02, 30.6], [-2.17, 7.32, 30.49], [-2.41, 3.18, 30.71], [-9.02, 1.07, 30.57], [-6.06, 3.27, 28.86], [-4.88, 5.52, 28.48], [-5.23, 1.01, 28.79], [-6.48, 7.28, 28.56], [-3.75, 5.25, 50.42], [-8.18, 7.18, 49.86], [-8.18, 3.29, 49.88], [-9.14, 5.22, 50.75], [-0.96, 3.18, 48.42], [-10.15, 5.19, 48.59], [-5.09, 5.21, 48.43], [-0.95, 7.24, 48.42], [-9.01, 5.24, 46.47], [-7.74, 3.14, 46.47], [-7.71, 7.32, 46.45], [-3.69, 5.23, 46.43], [-0.99, 7.3, 44.48], [-5.05, 5.23, 44.47], [-10.4, 5.23, 44.47], [-0.99, 3.15, 44.46], [-3.67, 5.22, 42.5], [-7.73, 7.3, 42.49], [-7.72, 3.15, 42.49], [-9.03, 5.23, 42.47], [-0.99, 3.15, 40.52], [-10.41, 5.23, 40.5], [-5.04, 5.23, 40.5], [-0.99, 7.3, 40.49], [-9.02, 5.22, 38.53], [-7.73, 3.15, 38.52], [-7.72, 7.3, 38.52], [-3.67, 5.23, 38.51], [-0.99, 7.3, 36.55], [-5.05, 5.23, 36.53], [-10.4, 5.23, 36.54], [-0.99, 3.15, 36.52], [-3.67, 5.22, 34.57], [-7.73, 7.3, 34.56], [-7.72, 3.15, 34.56], [-9.03, 5.23, 34.54], [-0.97, 3.15, 32.64], [-10.4, 5.23, 32.56], [-5.04, 5.23, 32.56], [-0.97, 7.3, 32.56], [-9.09, 5.24, 30.56], [-7.76, 3.19, 30.56], [-7.73, 7.25, 30.61], [-3.62, 5.29, 30.6], [-1.28, 7.17, 28.31], [-10.56, 0.69, 28.83], [-10.41, 5.47, 28.49], [-0.83, 3.2, 28.86]], "relaxed_positions_A": [[-5.74, 4.07, 6.85], [-1.88, 5.55, 7.22], [-1.57, 2.5, 7.43], [-4.65, 3.33, 8.46], [-2.17, 8.28, 8.53], [-2.37, 6.58, 8.54], [-5.62, 1.25, 8.65], [-4.1, 6.26, 8.84], [-1.45, 5.92, 9.93], [-2.88, 3.51, 9.92], [-5.08, 6.04, 10.33], [-4.56, 4.55, 11.03], [-1.21, 1.88, 10.45], [-3.9, 1.79, 10.65], [-4.9, 7.4, 11.38], [-2.69, 0.08, 11.52], [-5.36, 2.53, 12.19], [-2.23, 3.69, 12.23], [-1.22, 0.83, 13.09], [-3.9, 0.8, 13.19], [-2.23, 6.56, 13.23], [-2.51, 4.87, 13.47], [-5.34, 7.51, 13.87], [-4.22, 4.69, 13.97], [-1.55, 4.37, 14.9], [-2.66, 1.54, 15.0], [-5.19, 4.19, 15.4], [-4.9, 2.5, 15.64], [-1.22, 8.26, 15.68], [-3.9, 8.22, 15.78], [-4.9, 5.37, 16.64], [-2.66, 6.51, 16.74], [-5.34, 0.73, 17.31], [-2.23, 1.88, 17.4], [-1.22, 7.32, 18.26], [-3.9, 7.29, 18.36], [-2.23, 4.75, 18.41], [-2.51, 3.06, 18.64], [-5.34, 5.7, 19.05], [-4.22, 2.88, 19.15], [-1.55, 2.55, 20.07], [-2.66, 8.03, 20.17], [-5.19, 2.38, 20.58], [-4.9, 0.69, 20.81], [-1.22, 6.45, 20.86], [-3.9, 6.41, 20.96], [-4.87, 3.55, 21.82], [-2.66, 4.72, 21.83], [-5.32, 7.17, 22.57], [-2.27, 8.16, 22.77], [-1.16, 5.45, 23.32], [-3.81, 5.32, 23.59], [-1.91, 2.75, 23.14], [-2.39, 1.22, 23.81], [-5.54, 3.76, 24.11], [-4.06, 1.4, 24.41], [-1.36, 1.11, 25.28], [-2.78, 6.16, 25.34], [-5.1, 0.48, 25.59], [-5.03, 7.12, 25.21], [-1.6, 4.31, 25.67], [-3.93, 4.96, 26.75], [-4.42, 0.96, 27.1], [-2.82, 3.14, 26.92], [-0.38, 4.07, 6.85], [-7.24, 5.55, 7.22], [-6.92, 2.5, 7.43], [-10.01, 3.33, 8.46], [-7.52, 8.28, 8.53], [-7.72, 6.58, 8.54], [-0.26, 1.25, 8.65], [-9.46, 6.26, 8.84], [-6.8, 5.92, 9.93], [-8.24, 3.51, 9.92], [-10.44, 6.04, 10.33], [-9.92, 4.55, 11.03], [-6.57, 1.88, 10.45], [-9.26, 1.79, 10.65], [-10.26, 7.4, 11.38], [-8.05, 0.08, 11.52], [-0.01, 2.53, 12.19], [-7.58, 3.69, 12.23], [-6.57, 0.83, 13.09], [-9.25, 0.8, 13.19], [-7.58, 6.56, 13.23], [-7.87, 4.87, 13.47], [-10.7, 7.51, 13.87], [-9.58, 4.69, 13.97], [-6.9, 4.37, 14.9], [-8.02, 1.54, 15.0], [-10.55, 4.19, 15.4], [-10.26, 2.5, 15.64], [-6.57, 8.26, 15.68], [-9.25, 8.22, 15.78], [-10.26, 5.37, 16.64], [-8.02, 6.51, 16.74], [-10.7, 0.73, 17.31], [-7.58, 1.88, 17.4], [-6.57, 7.32, 18.26], [-9.25, 7.29, 18.36], [-7.58, 4.75, 18.41], [-7.87, 3.06, 18.64], [-10.7, 5.7, 19.05], [-9.58, 2.88, 19.15], [-6.9, 2.55, 20.07], [-8.02, 8.03, 20.17], [-10.55, 2.38, 20.58], [-10.26, 0.69, 20.81], [-6.57, 6.45, 20.86], [-9.25, 6.41, 20.96], [-10.22, 3.57, 21.79], [-8.0, 4.74, 21.81], [-10.69, 7.16, 22.56], [-7.56, 8.12, 22.81], [-6.54, 5.47, 23.35], [-9.17, 5.38, 23.56], [-7.22, 2.7, 23.06], [-7.74, 1.23, 23.8], [-0.12, 3.76, 24.07], [-9.45, 1.34, 24.26], [-6.74, 1.15, 25.32], [-8.15, 6.14, 25.32], [-10.4, 0.49, 25.58], [-10.31, 7.11, 25.22], [-7.33, 4.13, 25.55], [-9.26, 5.08, 27.07], [-9.73, 1.13, 27.0], [-8.28, 3.08, 27.15], [-9.11, 1.1, 50.4], [-2.83, 3.02, 49.84], [-2.83, 7.43, 49.86], [-3.79, 1.06, 50.73], [-6.32, 7.33, 48.4], [-4.8, 1.04, 48.58], [-10.45, 1.05, 48.41], [-6.31, 3.09, 48.4], [-3.66, 1.08, 46.45], [-2.38, 7.29, 46.45], [-2.36, 3.17, 46.43], [-9.05, 1.07, 46.42], [-6.35, 3.15, 44.47], [-10.41, 1.07, 44.45], [-5.04, 1.07, 44.45], [-6.35, 7.29, 44.44], [-9.03, 1.07, 42.48], [-2.38, 3.14, 42.47], [-2.37, 7.3, 42.47], [-3.68, 1.07, 42.45], [-6.35, 7.3, 40.5], [-5.06, 1.07, 40.48], [-10.4, 1.07, 40.49], [-6.35, 3.14, 40.47], [-3.67, 1.07, 38.52], [-2.38, 7.29, 38.5], [-2.37, 3.15, 38.5], [-9.03, 1.07, 38.49], [-6.35, 3.15, 36.53], [-10.41, 1.07, 36.52], [-5.04, 1.07, 36.52], [-6.35, 7.29, 36.51], [-9.03, 1.07, 34.55], [-2.38, 3.14, 34.54], [-2.37, 7.3, 34.54], [-3.68, 1.07, 34.52], [-6.35, 7.31, 32.57], [-5.05, 1.08, 32.53], [-10.39, 1.06, 32.56], [-6.36, 3.15, 32.55], [-3.62, 1.02, 30.58], [-2.23, 7.31, 30.49], [-2.42, 3.17, 30.71], [-9.02, 1.06, 30.56], [-6.1, 3.24, 28.83], [-4.87, 5.41, 28.48], [-5.24, 0.98, 28.78], [-6.47, 7.23, 28.54], [-3.76, 5.25, 50.4], [-8.18, 7.17, 49.84], [-8.19, 3.28, 49.86], [-9.14, 5.21, 50.73], [-0.96, 3.17, 48.4], [-10.16, 5.19, 48.58], [-5.09, 5.2, 48.41], [-0.95, 7.24, 48.4], [-9.01, 5.23, 46.45], [-7.74, 3.14, 46.45], [-7.71, 7.32, 46.43], [-3.69, 5.22, 46.42], [-1.0, 7.3, 44.47], [-5.06, 5.22, 44.45], [-10.4, 5.22, 44.45], [-1.0, 3.14, 44.44], [-3.67, 5.22, 42.48], [-7.74, 7.29, 42.47], [-7.72, 3.15, 42.47], [-9.03, 5.22, 42.45], [-1.0, 3.15, 40.5], [-10.41, 5.22, 40.48], [-5.04, 5.22, 40.49], [-1.0, 7.29, 40.47], [-9.03, 5.22, 38.52], [-7.74, 3.14, 38.5], [-7.72, 7.3, 38.5], [-3.68, 5.22, 38.49], [-1.0, 7.3, 36.53], [-5.06, 5.22, 36.52], [-10.4, 5.22, 36.52], [-1.0, 3.14, 36.51], [-3.67, 5.22, 34.55], [-7.74, 7.29, 34.54], [-7.72, 3.15, 34.54], [-9.03, 5.22, 34.52], [-0.97, 3.15, 32.62], [-10.41, 5.22, 32.55], [-5.05, 5.23, 32.55], [-0.98, 7.29, 32.54], [-9.1, 5.24, 30.54], [-7.77, 3.19, 30.57], [-7.74, 7.25, 30.59], [-3.63, 5.28, 30.58], [-1.28, 7.23, 28.31], [-10.6, 0.8, 28.81], [-10.42, 5.51, 28.47], [-0.84, 3.2, 28.84]], "largest_force_eV_per_A": 0.077}, "notes_on_the_results": {"warnings": ["The comparison with measurements had no search of the whole zone, and took every spin–orbit shift from r²SCAN, so it doesn't test how the edges of Bi₂GeO₅ are found here."]}, "run_times": ["structure search with the learned potential PET-MAD and D3 (224 atoms): 1,105 s on 16 vCPUs (AMD EPYC).", "r²SCAN+rVV10 potentials and edges of a bulk crystal in our DFT code, 2 runs (8 to 16 atoms): 7 to 19 s each on 16 vCPUs (AMD EPYC).", "HSE06 band edges of a bulk crystal in our DFT code, 2 runs (8 to 16 atoms): 14 to 34 s each on 16 vCPUs (AMD EPYC, Intel Xeon).", "r²SCAN+rVV10 relaxation of a slab in our DFT code, 3 runs (96 to 224 atoms): 110 to 1,277 s each on 16 vCPUs (AMD EPYC).", "r²SCAN+rVV10 single point of a slab in our DFT code, 3 runs (96 to 224 atoms): 86 to 637 s each on 16 vCPUs (AMD EPYC).", "HSE06 band edges of Bi₂GeO₅, at listed points and over the zone, in our DFT code (16 atoms): 24 s on 16 vCPUs (Intel Xeon).", "HSE06 band edges of Bi₂GeO₅ over the zone, without and with spin–orbit coupling, each started from r²SCAN, in our DFT code (16 atoms): 368 s on 16 vCPUs (Intel Xeon).", "HSE06 band edges of CuGaSe₂, at listed points and over the zone, in our DFT code (8 atoms): 13 s on 16 vCPUs (AMD EPYC)."]}